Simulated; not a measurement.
{"material": "Pnma LaScO₃(111) on R-3m RbHoSe₂(10-14)", "family": "junctions of semiconductors and insulators", "design": {"substrate": "RbHoSe2", "film": "LaScO3", "fit": 1}, "method": "One abrupt interface between two stoichiometric slabs in vacuum, at 0 K, with the film strained to the substrate. Indices are on the axes of each space group's standard setting. Each crystal was relaxed beforehand in r²SCAN+rVV10 in VASP. The learned potential PET-MAD ranked its faces and endings, and with D3 chose the arrangement, and but for magnetic metals and some other magnets set the film's thinning and inner displacements and each slab's far face, which DFT holds as they are. r²SCAN+rVV10 in our DFT code (PAW, 480 eV, dipole correction) relaxed up to 6 Å on each side of the interface, and the same atoms of each slab alone, for up to three pairs of endings. The values are those of the pair with the highest work of separation less the cost of its two cuts, which is the potential's less what the bare slabs gain in DFT. Band edges are those of the unstrained bulk crystals in HSE06, plus any spin–orbit shift from r²SCAN in VASP, lined up by the atoms' potentials in each slab's middle, and followed to the interface along any field there.", "check_against_measurements": {"summary": "The valence offsets were compared with published measurements on 103 pairs, whatever face was measured, and the conduction offsets on 40, many of them derived from measured gaps. They were 0.91 and 0.93 eV off (root mean square). Half of the valence offsets were within 0.38 eV, but 19 missed by over 1 eV, and the worst by 3.9 eV. Sorted afterwards, those with a face that is said to be made neutral by a partly filled plane, or with a warning of a field, did no better than predicting no change, and those with a gap of over 6 eV were about 1.2 eV off. The work and the dipole are unchecked. About a fifth of the library was added after this comparison: most of its magnets, ordered alloys and semimetals, every crystal of over 24 atoms, and those with Pr, Nd or a noble gas.", "properties": {"valence offset": {"bar": "missed, with a mean error in a change of 0.92 eV, against a bar of 0.35 and 1.76 for predicting no change", "least_change_taken_as_resolved": "0.95 eV"}, "conduction offset": {"bar": "missed, with a mean error in a change of 0.70 eV, against a bar of 0.35 and 1.42 for predicting no change", "least_change_taken_as_resolved": "0.95 eV"}}}, "known_limit": "Where our DFT code holds a lanthanide's 4f shell in the core, it uses pslibrary's PAW files with an added f projector. That projector was set by agreement with VASP, so a repeat in VASP isn't wholly independent.", "warnings": ["The 4f electrons of Ho are held in the core, as for a trivalent atom, by pslibrary's PAW files with an added f projector that was set by agreement with VASP.", "Nothing tests how far the two crystals would react in time, or whether this interface could be grown. Other faces, endings or oxygen contents can give very different values."], "caution": "Some of these results are doubtful; see the notes after them.", "substrate": {"formula": "RbHoSe2", "space_group": "R-3m", "lattice_lengths_A": [4.176, 4.176, 23.696], "face": "(10-14)", "cells_in_the_ending": 1, "outer_planes_before_relaxing": "RbHoSe, Se at 0.4 Å", "on_the_relaxed_bare_face": "each element's outermost atom lies at a depth of 0.0 Å for Rb, 0.0 Å for Se and 0.5 Å for Ho", "hse06_gap_eV": 2.56, "r2scan_rvv10_gap_without_spin_orbit_coupling_eV": 2.26, "spin_orbit_coupling_included": true, "bare_ionisation_energy_eV": 4.83, "bare_electron_affinity_eV": 2.26}, "film": {"formula": "LaScO3", "space_group": "Pnma", "lattice_lengths_A": [5.786, 8.083, 5.672], "face": "(111)", "cells_in_the_ending": 1, "outer_planes_before_relaxing": "LaO₂, Sc₂O at 0.6 Å, O₂ at 1.0 Å, La₂O at 1.4 Å (the cut goes through a plane of La₂O₂, and leaves it partly filled, with LaO₂)", "on_the_relaxed_bare_face": "each element's outermost atom lies at a depth of 0.0 Å for La, 0.2 Å for O and 0.6 Å for Sc", "note": "The lattice lengths are the unstrained crystal's, and the bare levels the strained film's.", "hse06_gap_eV": 5.84, "r2scan_rvv10_gap_without_spin_orbit_coupling_eV": 4.51, "spin_orbit_coupling_included": true, "bare_ionisation_energy_eV": 5.74, "bare_electron_affinity_eV": -0.1}, "fit": "1 cell of LaScO₃(111) on 2 of RbHoSe₂(10-14), with [10-1] along [1-210], in 77.3 Å² and 148 atoms; the film is strained by +3.3% and +2.1% in the plane and −1.8% along its normal", "values": {"valence_offset_eV": -2.18, "conduction_offset_eV": 1.1, "work_of_separation_J_per_m2": 1.07, "shortest_distance_across_A": 2.18, "interface_dipole_eV": -1.26, "alignment": "straddling (type I), with the lower conduction edge in RbHoSe₂ and the higher valence edge in RbHoSe₂"}, "standard_errors": {}, "definitions": {"valence_offset_eV": "The film's valence edge less the substrate's.", "conduction_offset_eV": "The film's conduction edge less the substrate's.", "work_of_separation_J_per_m2": "The energy to part the interface into two relaxed slabs, with the film still strained.", "shortest_distance_across_A": "The shortest distance between an atom of the substrate and one of the film.", "interface_dipole_eV": "How far joining raises the film's levels against the substrate's, from where a common vacuum level puts them."}, "search": ["the learned potential PET-MAD, with D3's dispersion, relaxed 32 placings of 2 pairs of endings, and has a work of separation of 1.09 J/m² for this one", "RbHoSe₂ ends, before relaxing and in one cell of its face, in RbHoSe, Se at 0.4 Å", "LaScO₃ ends, before relaxing and in one cell of its face, in LaO₂, Sc₂O at 0.6 Å, O₂ at 1.0 Å, La₂O at 1.4 Å (the cut goes through a plane of La₂O₂, and leaves it partly filled, with LaO₂)", "the potential has no spin, and was given Y in place of Ho"], "other_endings": ["in the same DFT with LaScO₃ ending in La, O at 0.4 Å, Sc₂O₂ at 0.9 Å, O₂ at 1.2 Å (the cut goes through a plane of La₂O, and leaves it partly filled, with La), which ranks 0.16 J/m² behind: valence offset −2.40 eV, conduction offset +0.88 eV, dipole −1.58 eV and work of separation 0.91 J/m², with a bare ionisation energy of 5.64 eV for LaScO₃ and O–Ho nearest across (its joined cell's furthest atom, of Rb, moved 1.13 Å)"], "bonding": "shortest distance across 2.18 Å (O–Ho, the film's atom first); contacts within 1.17 times their covalent radii and 0.7 Å of both atoms' shortest: O–Ho 2.6 per nm² at 2.18–2.20 Å, Sc–Se 2.6 per nm² at 2.81–2.84 Å, O–Rb 1.3 per nm² at 2.89 Å, La–Se 2.6 per nm² at 3.16–3.41 Å, La–Rb 1.3 per nm² at 3.23 Å", "structure": {"cell_A": [[-8.352, 0.0, 0.0], [-4.176, -9.254, 0.0], [0.0, 0.0, 50.4]], "symbols": "Se Rb Ho Se Se Rb Ho Se Se Rb Ho Se Se Rb Ho Se Se Rb Ho Se Se Rb Ho Se Se Rb Ho Se Se Rb Ho Se Se Rb Ho Se Se Rb Ho Se Se Rb Ho Se Se Rb Ho Se La O O O Sc Sc O O O La La O O O Sc Sc O O O La La O O O Sc Sc O O O La La O O O Sc Sc O O O La La O O O Sc Sc O O O La La O O O Sc Sc O O O La La O O O Sc Sc O O O La La O O O Sc Sc O O O La La O O O Sc Sc O O O La La O O O Sc Sc O O O La", "substrate_atoms": 48, "positions_from_the_learned_potential_A": [[-4.17, -6.79, 7.66], [-6.26, -0.28, 7.65], [-6.27, -4.97, 8.15], [-8.35, -2.97, 8.11], [-6.27, -4.9, 10.91], [-8.35, -7.6, 10.98], [-8.35, -2.89, 11.0], [-6.27, -0.97, 11.2], [-4.18, -2.98, 13.91], [-6.26, -5.65, 14.13], [-6.26, -1.03, 14.13], [-8.35, -8.33, 14.35], [-6.26, -1.09, 16.99], [-8.35, -3.77, 17.21], [-8.35, -8.4, 17.21], [-6.26, -6.44, 17.43], [-4.16, -8.47, 20.03], [-6.24, -1.89, 20.33], [-6.28, -6.5, 20.29], [-8.37, -4.55, 20.56], [-6.19, -6.73, 23.08], [-4.2, -0.08, 24.43], [-4.33, -4.6, 23.44], [-6.5, -2.65, 23.66], [-8.35, -6.79, 7.66], [-2.08, -0.28, 7.65], [-10.44, -4.97, 8.15], [-4.18, -2.97, 8.11], [-10.44, -4.9, 10.91], [-4.18, -7.6, 10.98], [-4.18, -2.89, 11.0], [-2.09, -0.97, 11.2], [-8.35, -2.98, 13.91], [-10.44, -5.65, 14.13], [-2.09, -1.03, 14.13], [-4.18, -8.33, 14.35], [-2.09, -1.09, 16.99], [-4.18, -3.77, 17.21], [-4.18, -8.4, 17.21], [-10.44, -6.44, 17.43], [-8.37, -8.47, 20.13], [-2.11, -1.85, 20.46], [-10.42, -6.49, 20.33], [-4.17, -4.54, 20.54], [-10.5, -6.56, 23.44], [-12.42, -9.08, 23.08], [-8.29, -4.86, 23.52], [-2.13, -2.77, 23.84], [-4.65, -1.3, 42.75], [-10.39, -5.54, 42.47], [-2.9, -2.62, 42.3], [-8.42, -8.14, 42.4], [-10.58, -7.49, 42.13], [-6.43, -7.63, 41.92], [-4.41, -7.16, 41.99], [-5.93, -3.15, 42.12], [-6.63, -0.27, 41.61], [-4.17, -4.68, 41.5], [-8.8, -4.69, 41.12], [-4.39, -1.53, 40.43], [-6.22, -9.14, 40.71], [-6.94, -6.19, 40.72], [-2.34, -1.98, 40.42], [-6.49, -2.09, 40.4], [-10.31, -7.07, 40.2], [-2.52, -4.11, 39.96], [-8.57, -2.38, 40.12], [-8.58, -8.6, 39.58], [-4.09, -8.58, 39.67], [-5.96, -3.75, 39.25], [-6.33, -0.66, 38.84], [-4.42, -6.32, 38.74], [-6.46, -5.69, 38.69], [-10.71, -5.71, 38.6], [-8.61, -5.19, 38.54], [-2.56, -1.6, 38.37], [-7.1, -7.68, 37.98], [-8.84, -2.91, 37.64], [-4.55, -2.84, 37.57], [-4.45, -9.19, 37.38], [-10.46, -7.33, 37.27], [-2.73, -4.39, 37.09], [-6.54, -0.18, 36.88], [-2.37, -0.18, 36.88], [-6.18, -5.23, 36.67], [-6.8, -2.28, 36.49], [-4.46, -0.43, 36.39], [-4.36, -6.78, 36.19], [-8.42, -6.7, 36.13], [-1.81, -1.91, 35.75], [-6.21, -8.09, 35.31], [-8.66, -4.43, 35.24], [-2.4, -3.88, 35.1], [-6.58, -3.88, 35.1], [-4.49, -3.33, 34.96], [-11.12, -8.93, 34.89], [-2.98, -5.85, 34.46], [-4.73, -1.06, 34.08], [-8.79, -0.99, 34.02], [-8.69, -7.33, 33.82], [-6.35, -5.48, 33.72], [-6.97, -2.53, 33.53], [-6.61, -7.58, 33.33], [-10.78, -7.58, 33.33], [-2.07, -3.37, 33.11], [-2.69, -0.43, 32.93], [-4.53, -7.82, 32.83], [-8.6, -4.92, 32.63], [-4.31, -4.85, 32.57], [-6.05, -0.06, 32.19], [-10.45, -6.24, 31.75], [-4.55, -2.57, 31.68], [-6.64, -2.02, 31.55], [-2.47, -2.02, 31.54], [-8.73, -1.47, 31.41], [-7.01, -7.07, 31.34], [-7.15, -3.99, 30.88], [-4.81, -8.5, 30.49], [-8.88, -8.37, 30.5], [-4.57, -5.45, 30.25], [-2.27, -3.63, 30.13], [-2.95, -0.69, 29.99], [-10.89, -5.73, 29.77], [-6.64, -5.76, 29.76], [-6.22, -1.42, 29.64], [-11.14, -7.8, 29.36], [-8.77, -5.91, 29.28], [-4.57, -3.03, 29.18], [-8.53, -3.0, 29.06], [-6.15, -7.46, 28.63], [-6.31, -4.51, 28.13], [-0.51, -0.75, 28.33], [-2.68, -0.17, 27.97], [-6.61, -0.17, 28.01], [-8.82, -8.7, 27.91], [-2.8, -5.41, 27.62], [-3.22, -2.16, 27.41], [-9.05, -6.45, 27.06], [-4.79, -6.89, 26.76], [-9.08, -3.54, 26.83], [-6.67, -1.98, 26.96], [-11.53, -8.45, 26.36], [-6.5, -3.86, 26.26], [-2.73, -3.75, 26.42], [-6.1, -8.84, 26.15], [-7.62, -5.41, 25.53], [-4.59, -4.56, 25.64], [-8.69, -1.27, 25.95]], "relaxed_positions_A": [[-4.17, -6.79, 7.66], [-6.26, -0.28, 7.65], [-6.27, -4.97, 8.15], [-8.35, -2.97, 8.11], [-6.27, -4.9, 10.91], [-8.35, -7.6, 10.98], [-8.35, -2.89, 11.0], [-6.27, -0.97, 11.2], [-4.18, -2.98, 13.91], [-6.26, -5.65, 14.13], [-6.26, -1.03, 14.13], [-8.35, -8.33, 14.35], [-6.26, -1.09, 16.99], [-8.35, -3.77, 17.21], [-8.35, -8.4, 17.21], [-6.26, -6.44, 17.43], [-4.16, -8.44, 20.01], [-6.25, -1.89, 20.33], [-6.28, -6.5, 20.27], [-8.37, -4.58, 20.57], [-6.18, -6.7, 23.06], [-4.22, -0.05, 24.46], [-4.32, -4.6, 23.41], [-6.52, -2.66, 23.66], [-8.35, -6.79, 7.66], [-2.08, -0.28, 7.65], [-10.44, -4.97, 8.15], [-4.18, -2.97, 8.11], [-10.44, -4.9, 10.91], [-4.18, -7.6, 10.98], [-4.18, -2.89, 11.0], [-2.09, -0.97, 11.2], [-8.35, -2.98, 13.91], [-10.44, -5.65, 14.13], [-2.09, -1.03, 14.13], [-4.18, -8.33, 14.35], [-2.09, -1.09, 16.99], [-4.18, -3.77, 17.21], [-4.18, -8.4, 17.21], [-10.44, -6.44, 17.43], [-8.38, -8.45, 20.11], [-2.12, -1.85, 20.43], [-10.42, -6.49, 20.29], [-4.17, -4.55, 20.52], [-10.51, -6.53, 23.44], [-12.43, -9.06, 23.06], [-8.29, -4.87, 23.5], [-2.15, -2.77, 23.8], [-4.64, -1.31, 42.73], [-10.38, -5.56, 42.45], [-2.89, -2.63, 42.28], [-8.42, -8.15, 42.38], [-10.58, -7.51, 42.1], [-6.42, -7.64, 41.9], [-4.41, -7.18, 41.97], [-5.93, -3.16, 42.1], [-6.63, -0.28, 41.59], [-4.17, -4.7, 41.48], [-8.8, -4.71, 41.1], [-4.39, -1.54, 40.41], [-6.22, -9.16, 40.69], [-6.93, -6.2, 40.69], [-2.34, -2.0, 40.4], [-6.49, -2.11, 40.38], [-10.3, -7.08, 40.17], [-2.52, -4.12, 39.94], [-8.57, -2.39, 40.1], [-8.58, -8.62, 39.56], [-4.09, -8.59, 39.65], [-5.96, -3.77, 39.23], [-6.32, -0.67, 38.82], [-4.41, -6.33, 38.72], [-6.46, -5.7, 38.67], [-10.71, -5.73, 38.58], [-8.61, -5.21, 38.51], [-2.56, -1.61, 38.35], [-7.1, -7.7, 37.96], [-8.84, -2.93, 37.62], [-4.55, -2.86, 37.55], [-4.45, -9.2, 37.36], [-10.46, -7.35, 37.25], [-2.73, -4.4, 37.07], [-6.54, -0.2, 36.86], [-2.36, -0.2, 36.86], [-6.18, -5.25, 36.65], [-6.8, -2.3, 36.47], [-4.46, -0.44, 36.36], [-4.36, -6.79, 36.17], [-8.42, -6.72, 36.11], [-1.81, -1.93, 35.73], [-6.2, -8.11, 35.29], [-8.66, -4.44, 35.22], [-2.39, -3.89, 35.08], [-6.57, -3.89, 35.08], [-4.48, -3.35, 34.94], [-11.12, -8.94, 34.87], [-2.98, -5.86, 34.44], [-4.73, -1.07, 34.06], [-8.79, -1.0, 33.99], [-8.69, -7.35, 33.8], [-6.35, -5.49, 33.7], [-6.97, -2.55, 33.51], [-6.61, -7.59, 33.3], [-10.78, -7.59, 33.3], [-2.07, -3.39, 33.09], [-2.69, -0.44, 32.91], [-4.52, -7.84, 32.81], [-8.6, -4.93, 32.61], [-4.31, -4.86, 32.55], [-6.05, -0.07, 32.17], [-10.45, -6.25, 31.73], [-4.55, -2.59, 31.66], [-6.64, -2.04, 31.52], [-2.46, -2.04, 31.52], [-8.73, -1.49, 31.38], [-7.01, -7.08, 31.31], [-7.14, -4.0, 30.85], [-4.82, -8.51, 30.45], [-8.88, -8.39, 30.46], [-4.56, -5.48, 30.23], [-2.26, -3.65, 30.12], [-2.95, -0.71, 29.96], [-10.89, -5.75, 29.74], [-6.64, -5.77, 29.73], [-6.21, -1.42, 29.63], [-11.15, -7.81, 29.32], [-8.77, -5.9, 29.26], [-4.56, -3.05, 29.16], [-8.53, -3.01, 29.02], [-6.17, -7.48, 28.6], [-6.29, -4.56, 28.09], [-0.51, -0.76, 28.31], [-2.68, -0.19, 27.93], [-6.6, -0.18, 27.97], [-8.82, -8.71, 27.88], [-2.81, -5.4, 27.6], [-3.21, -2.18, 27.39], [-9.05, -6.46, 27.02], [-4.79, -6.89, 26.73], [-9.08, -3.56, 26.77], [-6.68, -2.01, 26.97], [-11.51, -8.46, 26.33], [-6.5, -3.88, 26.22], [-2.73, -3.76, 26.37], [-6.09, -8.85, 26.13], [-7.62, -5.44, 25.49], [-4.59, -4.56, 25.59], [-8.68, -1.28, 25.9]], "largest_force_eV_per_A": 0.016}, "notes_on_the_results": {"warnings": ["LaScO₃'s bare levels, and so the dipole, are those of its partly filled plane, and may be far from a real surface's. So may the line-up, where the crystals hardly bond."]}, "run_times": ["structure search with the learned potential PET-MAD and D3 (148 atoms): 425 s on 16 vCPUs (AMD EPYC).", "r²SCAN+rVV10 potentials and edges of a bulk crystal in our DFT code, 2 runs (4 to 20 atoms): 6 to 11 s each on 16 vCPUs (AMD EPYC).", "HSE06 band edges of a bulk crystal in our DFT code (4 atoms): 20 s on 16 vCPUs (AMD EPYC).", "HSE06 band edges of a bulk crystal in our DFT code (20 atoms): 10 s on 60 vCPUs (AMD EPYC).", "r²SCAN+rVV10 relaxation of a slab in our DFT code, 5 runs (48 to 148 atoms): 62 to 545 s each on 16 vCPUs (AMD EPYC).", "r²SCAN+rVV10 single point of a slab in our DFT code, 5 runs (48 to 148 atoms): 34 to 283 s each on 16 vCPUs (AMD EPYC)."]}